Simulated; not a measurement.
{"material": "Cmce Bi₂TeO₆(010) on C222₁ Y₃TaO₇(010)", "family": "junctions of semiconductors and insulators", "design": {"substrate": "Y3TaO7", "film": "Bi2TeO6", "fit": 1}, "method": "One abrupt interface between two stoichiometric slabs in vacuum, at 0 K, with the film strained to the substrate. Indices are on the axes of each space group's standard setting. Each crystal was relaxed beforehand in r²SCAN+rVV10 in VASP. The learned potential PET-MAD ranked its faces and endings, and with D3 chose the arrangement, and but for magnetic metals and some other magnets set the film's thinning and inner displacements and each slab's far face, which DFT holds as they are. r²SCAN+rVV10 in our DFT code (PAW, 480 eV, dipole correction) relaxed up to 6 Å on each side of the interface, and the same atoms of each slab alone, for up to three pairs of endings. The values are those of the pair with the highest work of separation less the cost of its two cuts, which is the potential's less what the bare slabs gain in DFT. Band edges are those of the unstrained bulk crystals in HSE06, plus any spin–orbit shift from r²SCAN in VASP, lined up by the atoms' potentials in each slab's middle, and followed to the interface along any field there.", "check_against_measurements": {"summary": "The valence offsets were compared with published measurements on 103 pairs, whatever face was measured, and the conduction offsets on 40, many of them derived from measured gaps. They were 0.91 and 0.93 eV off (root mean square). Half of the valence offsets were within 0.38 eV, but 19 missed by over 1 eV, and the worst by 3.9 eV. Sorted afterwards, those with a face that is said to be made neutral by a partly filled plane, or with a warning of a field, did no better than predicting no change, and those with a gap of over 6 eV were about 1.2 eV off. The work and the dipole are unchecked. About a fifth of the library was added after this comparison: most of its magnets, ordered alloys and semimetals, every crystal of over 24 atoms, and those with Pr, Nd or a noble gas.", "properties": {"valence offset": {"bar": "missed, with a mean error in a change of 0.92 eV, against a bar of 0.35 and 1.76 for predicting no change", "least_change_taken_as_resolved": "0.95 eV"}, "conduction offset": {"bar": "missed, with a mean error in a change of 0.70 eV, against a bar of 0.35 and 1.42 for predicting no change", "least_change_taken_as_resolved": "0.95 eV"}}}, "known_limit": "Our DFT code often warns that a k-mesh, which is shifted off Γ, lacks the crystal's symmetry. For 107 bulk crystals with that warning, the HSE06 gaps were within 0.1 eV of VASP's. Its effect on the slabs is untested.", "warnings": ["Nothing tests how far the two crystals would react in time, or whether this interface could be grown. Other faces, endings or oxygen contents can give very different values."], "caution": "Some of these results are doubtful; see the notes after them.", "substrate": {"formula": "Y3TaO7", "space_group": "C222_1", "lattice_lengths_A": [7.451, 10.467, 7.424], "face": "(010)", "cells_in_the_ending": 1, "outer_planes_before_relaxing": "O, Y₂ at 1.3 Å, O₅ at 2.5 Å (the cut goes through a plane of O₆, and leaves it partly filled, with O)", "on_the_relaxed_bare_face": "each element's outermost atom lies at a depth of 0.0 Å for O, 1.3 Å for Y and 3.5 Å for Ta", "hse06_gap_eV": 5.07, "r2scan_rvv10_gap_without_spin_orbit_coupling_eV": 4.06, "spin_orbit_coupling_included": true, "bare_ionisation_energy_eV": 7.04, "bare_electron_affinity_eV": 1.97}, "film": {"formula": "Bi2TeO6", "space_group": "Cmce", "lattice_lengths_A": [5.362, 16.491, 5.373], "face": "(010)", "cells_in_the_ending": 1, "outer_planes_before_relaxing": "O₂, Bi₂ at 1.3 Å, O₂ at 2.3 Å (the cut goes through a plane of O₄, and leaves it partly filled, with O₂)", "on_the_relaxed_bare_face": "each element's outermost atom lies at a depth of 0.0 Å for O, 0.8 Å for Bi and 4.2 Å for Te", "note": "The lattice lengths are the unstrained crystal's, and the bare levels the strained film's.", "hse06_gap_eV": 2.97, "r2scan_rvv10_gap_without_spin_orbit_coupling_eV": 2.15, "spin_orbit_coupling_included": true, "bare_ionisation_energy_eV": 7.37, "bare_electron_affinity_eV": 4.41}, "fit": "2 cells of Bi₂TeO₆(010) on 1 of Y₃TaO₇(010), with [101] along [001], in 55.3 Å² and 196 atoms; the film is strained by −1.8% and −2.2% in the plane and +2.5% along its normal", "values": {"valence_offset_eV": 0.11, "conduction_offset_eV": -1.99, "work_of_separation_J_per_m2": 1.65, "shortest_distance_across_A": 2.11, "interface_dipole_eV": 0.44, "alignment": "between types I and II, as the two valence edges are nearly level"}, "standard_errors": {}, "definitions": {"valence_offset_eV": "The film's valence edge less the substrate's.", "conduction_offset_eV": "The film's conduction edge less the substrate's.", "work_of_separation_J_per_m2": "The energy to part the interface into two relaxed slabs, with the film still strained.", "shortest_distance_across_A": "The shortest distance between an atom of the substrate and one of the film.", "interface_dipole_eV": "How far joining raises the film's levels against the substrate's, from where a common vacuum level puts them."}, "search": ["the learned potential PET-MAD, with D3's dispersion, relaxed 32 placings, and has a work of separation of 1.72 J/m² for this one", "Y₃TaO₇ ends, before relaxing and in one cell of its face, in O, Y₂ at 1.3 Å, O₅ at 2.5 Å (the cut goes through a plane of O₆, and leaves it partly filled, with O)", "Bi₂TeO₆ ends, before relaxing and in one cell of its face, in O₂, Bi₂ at 1.3 Å, O₂ at 2.3 Å (the cut goes through a plane of O₄, and leaves it partly filled, with O₂)"], "other_endings": [], "bonding": "shortest distance across 2.11 Å (Bi–O, the film's atom first); contacts within 1.17 times their covalent radii and 0.7 Å of both atoms' shortest: Bi–O 3.6 per nm² at 2.11–2.15 Å, O–Y 9.0 per nm² at 2.37–2.58 Å", "structure": {"cell_A": [[7.424, 0.0, 0.0], [0.0, 7.451, 0.0], [0.0, 0.0, 61.44]], "symbols": "O Y Y O O O O O O Y Y Ta Ta O O O O O O O Y Y Y Y O O O O O O O Y Y Ta Ta O O O O O O O Y Y Y Y O O O O O O O Y Y Ta Ta O O O O O O O Y Y Y Y O O O O O O O Y Y Ta Ta O O O O O O Y Y O O O Bi Bi O O O O Te Te O O O O Bi Bi O O O O Bi Bi O O O O Te Te O O O O Bi Bi O O O O Bi Bi O O O O Te Te O O O O Bi Bi O O O O Bi Bi O O O O Te Te O O O O Bi Bi O O O O Bi Bi O O O O Te Te O O O O Bi Bi O O O O Bi Bi O O O O Te Te O O O O Bi Bi O O", "substrate_atoms": 88, "positions_from_the_learned_potential_A": [[1.86, 7.44, 6.5], [1.82, 5.82, 7.79], [1.9, 1.61, 7.78], [1.86, 3.72, 8.53], [7.25, 5.87, 8.84], [3.88, 1.57, 8.83], [3.83, 5.86, 8.8], [7.31, 1.58, 8.79], [1.86, 7.45, 9.41], [3.6, 3.93, 10.06], [0.11, 3.52, 10.05], [3.77, 0.02, 9.97], [7.37, 7.42, 9.97], [5.57, 7.45, 10.74], [0.18, 1.53, 11.34], [3.53, 5.93, 11.35], [3.42, 1.3, 11.43], [0.3, 6.17, 11.44], [5.57, 3.73, 11.15], [1.85, 3.73, 11.41], [5.52, 1.73, 12.45], [5.62, 5.72, 12.44], [1.8, 1.94, 12.81], [1.91, 5.51, 12.82], [5.57, 0.0, 13.81], [1.86, 0.0, 13.91], [7.12, 2.35, 13.93], [4.02, 5.1, 13.93], [3.9, 2.2, 13.98], [7.24, 5.25, 13.98], [1.86, 3.73, 14.56], [3.71, 0.19, 15.27], [0.0, 7.26, 15.27], [3.71, 3.73, 15.27], [0.0, 3.72, 15.27], [5.57, 3.73, 15.97], [0.19, 5.25, 16.55], [3.52, 2.2, 16.55], [3.4, 5.1, 16.6], [0.31, 2.35, 16.6], [5.57, 0.0, 16.62], [1.86, 0.0, 16.72], [5.51, 5.46, 17.7], [5.62, 1.99, 17.7], [1.8, 5.72, 18.07], [1.91, 1.73, 18.07], [5.57, 3.73, 19.05], [1.86, 3.73, 19.15], [7.12, 6.08, 19.16], [4.02, 1.37, 19.16], [3.9, 5.93, 19.21], [7.24, 1.52, 19.21], [1.86, 0.0, 19.79], [3.71, 3.92, 20.5], [0.0, 3.53, 20.5], [3.71, 0.01, 20.5], [0.0, 7.44, 20.5], [5.57, 0.0, 21.2], [0.19, 1.52, 21.79], [3.52, 5.93, 21.79], [3.4, 1.37, 21.83], [0.31, 6.08, 21.83], [5.57, 3.73, 21.85], [1.86, 3.73, 21.95], [5.53, 1.77, 22.89], [5.61, 5.65, 22.99], [1.79, 2.01, 23.33], [1.92, 5.43, 23.36], [5.64, 0.03, 24.24], [1.89, 0.01, 24.56], [7.07, 2.56, 24.24], [4.0, 5.18, 24.59], [3.92, 2.21, 24.42], [7.27, 5.25, 24.38], [1.88, 3.65, 25.02], [3.91, 0.2, 25.6], [7.35, 7.18, 25.65], [3.76, 3.61, 25.87], [0.04, 3.7, 25.77], [5.59, 3.88, 26.49], [0.26, 5.31, 26.89], [3.81, 1.99, 27.0], [3.03, 4.68, 27.26], [0.14, 2.06, 26.8], [5.59, 7.27, 27.01], [5.93, 5.55, 28.37], [5.85, 1.78, 28.19], [5.42, 3.62, 29.44], [0.6, 5.33, 54.94], [1.78, 0.41, 54.93], [0.16, 7.06, 53.94], [3.52, 7.43, 53.94], [1.75, 6.16, 52.61], [6.32, 5.28, 52.61], [1.66, 3.76, 51.35], [3.93, 5.2, 51.33], [2.06, 5.62, 50.82], [5.79, 5.61, 50.82], [2.48, 0.02, 50.32], [0.21, 6.04, 50.33], [2.29, 5.25, 48.98], [1.75, 2.16, 48.98], [3.89, 3.8, 47.91], [0.26, 3.73, 47.91], [3.92, 5.62, 46.65], [2.07, 3.76, 46.64], [2.07, 0.02, 46.54], [0.21, 5.61, 46.54], [2.1, 1.85, 45.27], [2.03, 5.65, 45.27], [7.42, 4.13, 44.18], [0.53, 7.18, 44.18], [3.57, 5.63, 42.81], [2.08, 3.42, 42.76], [0.22, 3.76, 42.36], [0.22, 0.03, 42.36], [0.57, 5.62, 41.9], [2.07, 0.37, 41.94], [0.43, 3.39, 40.53], [3.61, 4.02, 40.53], [2.03, 1.93, 39.46], [2.11, 5.59, 39.46], [2.06, 3.76, 38.2], [3.93, 5.62, 38.19], [0.21, 5.61, 38.09], [2.07, 0.02, 38.1], [0.25, 7.44, 36.82], [3.88, 0.06, 36.82], [1.85, 6.0, 35.73], [6.1, 5.32, 35.73], [1.65, 3.78, 34.29], [3.95, 5.17, 34.34], [2.09, 5.62, 33.87], [2.06, 1.9, 33.88], [2.53, 0.04, 33.48], [0.2, 6.04, 33.42], [2.48, 5.42, 32.02], [5.47, 5.82, 32.03], [2.5, 4.29, 29.28], [6.99, 3.66, 30.95], [3.64, 6.01, 29.44], [0.49, 5.18, 29.61], [4.31, 1.6, 54.94], [5.5, 4.13, 54.93], [3.87, 3.34, 53.94], [7.23, 3.7, 53.94], [5.46, 2.43, 52.61], [2.61, 1.56, 52.61], [5.37, 0.04, 51.35], [0.22, 1.48, 51.33], [5.77, 1.9, 50.82], [2.08, 1.89, 50.82], [6.19, 3.75, 50.32], [3.92, 2.31, 50.33], [6.0, 1.53, 48.98], [5.46, 5.89, 48.98], [0.17, 0.07, 47.91], [3.97, 0.0, 47.91], [0.21, 1.9, 46.65], [5.78, 0.03, 46.64], [5.78, 3.75, 46.54], [3.92, 1.89, 46.54], [5.82, 5.57, 45.27], [5.74, 1.93, 45.27], [3.71, 0.41, 44.18], [4.24, 3.46, 44.18], [7.28, 1.9, 42.81], [5.79, 7.15, 42.76], [3.93, 0.04, 42.36], [3.93, 3.76, 42.36], [4.29, 1.89, 41.9], [5.78, 4.1, 41.94], [4.14, 7.12, 40.53], [7.32, 0.3, 40.53], [5.74, 5.66, 39.46], [5.82, 1.86, 39.46], [5.77, 0.04, 38.2], [0.21, 1.89, 38.19], [3.93, 1.89, 38.09], [5.78, 3.75, 38.1], [3.96, 3.71, 36.82], [0.17, 3.79, 36.82], [5.56, 2.27, 35.73], [2.39, 1.6, 35.73], [5.32, 0.01, 34.28], [0.2, 1.44, 34.34], [5.76, 1.87, 33.92], [5.79, 5.58, 33.91], [6.22, 3.72, 33.48], [3.93, 2.32, 33.44], [6.04, 1.45, 32.07], [1.57, 2.09, 32.07], [0.2, 0.3, 31.01], [3.99, 7.13, 31.18], [0.24, 1.98, 29.72], [5.84, 7.43, 29.77]], "relaxed_positions_A": [[1.86, 7.44, 6.5], [1.82, 5.82, 7.79], [1.9, 1.61, 7.78], [1.86, 3.72, 8.53], [7.25, 5.87, 8.84], [3.88, 1.57, 8.83], [3.83, 5.86, 8.8], [7.31, 1.58, 8.79], [1.86, 7.45, 9.41], [3.6, 3.93, 10.06], [0.11, 3.52, 10.05], [3.77, 0.02, 9.97], [7.37, 7.42, 9.97], [5.57, 7.45, 10.74], [0.18, 1.53, 11.34], [3.53, 5.93, 11.35], [3.42, 1.3, 11.43], [0.3, 6.17, 11.44], [5.57, 3.73, 11.15], [1.85, 3.73, 11.41], [5.52, 1.73, 12.45], [5.62, 5.72, 12.44], [1.8, 1.94, 12.81], [1.91, 5.51, 12.82], [5.57, 0.0, 13.81], [1.86, 0.0, 13.91], [7.12, 2.35, 13.93], [4.02, 5.1, 13.93], [3.9, 2.2, 13.98], [7.24, 5.25, 13.98], [1.86, 3.73, 14.56], [3.71, 0.19, 15.27], [0.0, 7.26, 15.27], [3.71, 3.73, 15.27], [0.0, 3.72, 15.27], [5.57, 3.73, 15.97], [0.19, 5.25, 16.55], [3.52, 2.2, 16.55], [3.4, 5.1, 16.6], [0.31, 2.35, 16.6], [5.57, 0.0, 16.62], [1.86, 0.0, 16.72], [5.51, 5.46, 17.7], [5.62, 1.99, 17.7], [1.8, 5.72, 18.07], [1.91, 1.73, 18.07], [5.57, 3.73, 19.05], [1.86, 3.73, 19.15], [7.12, 6.08, 19.16], [4.02, 1.37, 19.16], [3.9, 5.93, 19.21], [7.24, 1.52, 19.21], [1.86, 0.0, 19.79], [3.71, 3.92, 20.5], [0.0, 3.53, 20.5], [3.71, 0.01, 20.5], [0.0, 7.44, 20.5], [5.57, 0.0, 21.2], [0.19, 1.52, 21.79], [3.52, 5.93, 21.79], [3.4, 1.37, 21.83], [0.31, 6.08, 21.83], [5.57, 3.73, 21.85], [1.86, 3.73, 21.95], [5.53, 1.77, 22.87], [5.62, 5.66, 22.95], [1.78, 2.01, 23.32], [1.92, 5.43, 23.35], [5.63, 0.03, 24.22], [1.89, 0.01, 24.54], [7.07, 2.55, 24.24], [4.01, 5.18, 24.59], [3.92, 2.21, 24.42], [7.26, 5.24, 24.37], [1.88, 3.65, 25.02], [3.91, 0.2, 25.58], [7.35, 7.2, 25.62], [3.75, 3.62, 25.85], [0.03, 3.71, 25.75], [5.59, 3.87, 26.51], [0.25, 5.33, 26.88], [3.79, 1.99, 27.0], [3.03, 4.69, 27.26], [0.14, 2.07, 26.79], [5.6, 7.29, 27.0], [5.92, 5.56, 28.33], [5.83, 1.81, 28.15], [5.41, 3.65, 29.44], [0.6, 5.32, 54.9], [1.79, 0.4, 54.89], [0.17, 7.05, 53.9], [3.53, 7.42, 53.9], [1.75, 6.15, 52.57], [6.32, 5.27, 52.57], [1.67, 3.75, 51.32], [3.94, 5.19, 51.29], [2.06, 5.61, 50.78], [5.8, 5.6, 50.78], [2.48, 0.01, 50.28], [0.21, 6.02, 50.3], [2.29, 5.24, 48.94], [1.76, 2.15, 48.94], [3.89, 3.78, 47.87], [0.26, 3.71, 47.87], [3.92, 5.61, 46.61], [2.08, 3.74, 46.6], [2.08, 0.01, 46.5], [0.22, 5.6, 46.51], [2.11, 1.84, 45.23], [2.03, 5.64, 45.23], [7.42, 4.12, 44.14], [0.54, 7.17, 44.14], [3.57, 5.62, 42.77], [2.08, 3.41, 42.72], [0.22, 3.75, 42.32], [0.23, 0.02, 42.32], [0.58, 5.61, 41.86], [2.08, 0.36, 41.9], [0.44, 3.38, 40.5], [3.61, 4.01, 40.5], [2.04, 1.92, 39.42], [2.12, 5.58, 39.43], [2.07, 3.75, 38.16], [3.93, 5.61, 38.15], [0.22, 5.6, 38.05], [2.07, 0.01, 38.06], [0.25, 7.42, 36.78], [3.89, 0.05, 36.79], [1.86, 5.98, 35.7], [6.11, 5.31, 35.69], [1.68, 3.77, 34.27], [3.97, 5.19, 34.31], [2.11, 5.61, 33.84], [2.07, 1.89, 33.85], [2.53, 0.03, 33.48], [0.21, 6.02, 33.42], [2.48, 5.4, 32.01], [5.49, 5.82, 32.01], [2.49, 4.3, 29.26], [6.97, 3.68, 30.92], [3.64, 6.02, 29.43], [0.49, 5.19, 29.59], [4.31, 1.59, 54.9], [5.5, 4.12, 54.89], [3.88, 3.32, 53.9], [7.24, 3.69, 53.9], [5.46, 2.42, 52.57], [2.61, 1.54, 52.57], [5.38, 0.03, 51.32], [0.23, 1.47, 51.29], [5.78, 1.88, 50.78], [2.08, 1.87, 50.78], [6.19, 3.73, 50.28], [3.93, 2.3, 50.3], [6.0, 1.52, 48.94], [5.47, 5.87, 48.94], [0.18, 0.06, 47.87], [3.97, -0.01, 47.87], [0.21, 1.89, 46.61], [5.79, 0.02, 46.6], [5.79, 3.74, 46.5], [3.93, 1.87, 46.51], [5.82, 5.56, 45.23], [5.74, 1.91, 45.23], [3.71, 0.39, 44.14], [4.25, 3.45, 44.14], [7.28, 1.89, 42.77], [5.8, 7.14, 42.72], [3.93, 0.02, 42.32], [3.94, 3.75, 42.32], [4.29, 1.88, 41.86], [5.79, 4.08, 41.9], [4.15, 7.1, 40.5], [7.33, 0.29, 40.5], [5.75, 5.65, 39.42], [5.83, 1.85, 39.43], [5.78, 0.02, 38.16], [0.22, 1.88, 38.15], [3.93, 1.87, 38.05], [5.78, 3.74, 38.06], [3.96, 3.7, 36.78], [0.18, 3.78, 36.79], [5.57, 2.26, 35.7], [2.39, 1.58, 35.69], [5.36, 0.0, 34.27], [0.21, 1.46, 34.33], [5.78, 1.86, 33.89], [5.8, 5.58, 33.88], [6.22, 3.72, 33.47], [3.94, 2.29, 33.43], [6.04, 1.45, 32.05], [1.59, 2.07, 32.06], [0.2, 0.32, 30.96], [4.01, 7.14, 31.15], [0.22, 2.01, 29.69], [5.83, 7.45, 29.76]], "largest_force_eV_per_A": 0.153}, "notes_on_the_results": {"warnings": ["Y₃TaO₇'s bare levels, and so the dipole, are those of its partly filled plane, and may be far from a real surface's. So may the line-up, where the crystals hardly bond.", "The slab of Bi₂TeO₆ carries a field, by which its levels are put 0.16 eV higher at the interface than in its middle. The values are less sure for that.", "Bi₂TeO₆'s bare levels, and so the dipole, are those of its partly filled plane, and may be far from a real surface's. So may the line-up, where the crystals hardly bond.", "The joined cell has rearranged, moving an atom of Bi in Bi₂TeO₆ by 2.3 Å, and another search could end elsewhere.", "Alone, the slab of Bi₂TeO₆ has rearranged, moving an atom of O by 2.3 Å. Its bare levels are that slab's, and the work is measured against it.", "In the joined cell, through much of the slab of Bi₂TeO₆, some distances between neighbours have changed by about 0.7 Å beyond any strain, so it may no longer have the structure that is named."]}, "run_times": ["structure search with the learned potential PET-MAD and D3 (196 atoms): 643 s on 16 vCPUs (AMD EPYC).", "r²SCAN+rVV10 potentials and edges of a bulk crystal in our DFT code, 2 runs (18 to 22 atoms): 8 to 15 s each on 16 vCPUs (AMD EPYC).", "HSE06 band edges of a bulk crystal in our DFT code (22 atoms): 13 s on 60 vCPUs (AMD EPYC).", "HSE06 band edges of a bulk crystal in our DFT code (18 atoms): 26 s on 16 vCPUs (Intel Xeon).", "r²SCAN+rVV10 relaxation of a slab in our DFT code, 3 runs (88 to 196 atoms): 71 to 707 s each on 16 vCPUs (Intel Xeon).", "r²SCAN+rVV10 single point of a slab in our DFT code, 3 runs (88 to 196 atoms): 93 to 445 s each on 16 vCPUs (Intel Xeon)."]}